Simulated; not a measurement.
{"property": "migration barrier, by several methods", "host": "Si", "host_structure": "diamond-cubic", "defect": "interstitial K", "charge": 1, "unpaired_electrons": 0, "definition": "The highest point of the lowest path that was found on which the guest can travel without end in at least one direction, counted from the defect's lowest form (a form is a relaxed local minimum), at a fixed charge and spin. As for diffusion in equilibrium, the path needn't pass through that form, though a guest that starts there has to get out of it first. The guest may take a host atom's site while that atom stays beside it (within 3.3 Å for the lowest form, unless the path has a lower one, and about 4.7 Å on the way, or 0.3 Å more in the larger cell). It leaves out the energy to form the defect, and any trapping at others. That path is r²SCAN's, for travel in all three dimensions. Only this charge was tried. It needn't be the stable one at a given Fermi level.", "in_every_method": "The structures are r²SCAN's, in fixed supercells on the host's r²SCAN lattice, and the other methods' values are at those. A method shares the doubts of those that it builds on. There is no zero-point, thermal or spin–orbit term, and the two functionals have no added dispersion term. The values are for supercells with no spin polarisation, and a state with opposite moments on two parts of the defect can be lower. A charged cell has a uniform background, and no correction, which would nearly cancel in a barrier.", "check_against_measurements": "The measured barriers were of guests and vacancies, mostly in silicon, all under 2.1 eV, and none of a halogen. RPA+ and CCSD(T) came no nearer than r²SCAN. The search can miss a lower form or path, which no later method would mend, and a measured barrier can include trapping or be along a harder direction.", "methods": [{"method": "r²SCAN", "program": "dft", "how": "Plane-wave PAW DFT, on the host's r²SCAN lattice, with the supercell fixed and all atoms free. Forms were relaxed from many starts and joined by climbing-image elastic bands, in r²SCAN at 420 eV, in 64 sites with 2×2×2 k-points. The search then went on from its low forms and hops in 216 sites with one mean-value k-point. In all it took 57 relaxations and 49 bands in r²SCAN. r²SCAN's barrier is from single points on the deciding structures, at 520 eV with 2×2×2 k-points. Those runs were made earlier, and aren't among the times below.", "known_error": "It missed 20 measured barriers in covalent semiconductors by 0.11 eV on average (at worst 0.75 too low).", "barrier_eV": 1.45}, {"method": "HSE06", "program": "dft", "how": "r²SCAN's value, plus the change from r²SCAN to HSE06 in self-consistent single points, in 64 sites at 520 eV with 2×2×2 k-points.", "known_error": "It missed 20 measured barriers in covalent semiconductors by 0.14 eV on average (at worst 0.76 too low).", "barrier_eV": 1.51}, {"method": "RPA+ on r²SCAN's orbitals", "program": "dft", "how": "r²SCAN's value, plus the change from r²SCAN to exact exchange with random-phase correlation and a local short-range correction, evaluated once on r²SCAN's orbitals. That is for the whole cell of 64 sites at 500 eV, without the cores' correlation, at the one k-point (½, ½, 0).", "known_error": "It missed 19 measured barriers in covalent semiconductors by 0.11 eV on average (at worst 0.78 too low). Another k-point moved its change by up to 0.24 eV in a test with a small gap, and by 0.03 or less in four others.", "barrier_eV": 1.51, "each_run_with_its_scf": ["5.5 minutes on 32 vCPUs, with 13 GiB", "6.0 minutes on 32 vCPUs, with 13 GiB"]}, {"method": "RPA+ on HSE06's orbitals", "program": "dft", "how": "HSE06's value, plus the change from HSE06 to exact exchange with random-phase correlation and a local short-range correction, evaluated once on HSE06's orbitals. That is for the whole cell of 64 sites at 500 eV, without the cores' correlation, at the one k-point (½, ½, 0).", "known_error": "It missed 20 measured barriers in covalent semiconductors by 0.11 eV on average (at worst 0.77 too low). Other k-points moved its change by up to 0.05 eV in five hops in Si and Ge.", "barrier_eV": 1.51, "each_run_with_its_scf": ["6.5 minutes on 32 vCPUs, with 17 GiB", "7.7 minutes on 32 vCPUs, with 17 GiB"]}, {"method": "CCSD(T) embedded in RPA+", "program": "dft", "how": "The value in RPA+ on HSE06's orbitals, plus the change when coupled cluster with singles, doubles and perturbative triples replaces it for 64 electrons on and around 1 K and 10 Si, in the same cell and at the same k-point. It keeps about 8 to 11 virtual natural orbitals for each occupied one, with an MP2 correction for more. The rest of the crystal stays in RPA+.", "known_error": "It missed 20 measured barriers in covalent semiconductors by 0.11 eV on average (at worst 0.73 too low). A larger region or more virtual orbitals moved it by up to 0.03 eV in five simple closed-shell hops.", "barrier_eV": 1.53, "each_run_with_its_scf_and_rpa": ["31.6 minutes on 32 vCPUs, with 41 GiB", "34.0 minutes on 32 vCPUs, with 43 GiB"]}], "warnings_in_those_runs": {"correlation_precision": "With these settings, the correlated method runs partly below double precision."}, "structures": {"about": "r²SCAN's places in the smaller cell, in Å, of the atoms near the change, at the minimum and then at the saddle, where like atoms are paired by nearness. The saddle needn't lie beside the minimum, so the arrows needn't show a single hop, and an atom's periodic image may be nearer to the guest than the place that is shown. A star marks CCSD(T)'s region.", "unit_cell_ang": [[5.444, 0.0, 0.0], [0.0, 5.444, 0.0], [0.0, 0.0, 5.444]], "supercell_ang": [[0.0, -10.888, 0.0], [-10.888, 0.0, 0.0], [0.0, 0.0, -10.888]], "atoms": ["K* 0.00 0.00 0.00 → -0.68 0.68 0.68", "Si* 0.00 0.00 2.83 → 0.14 -0.14 2.96", "Si* 1.49 1.49 1.49 → 1.60 1.50 1.50", "Si* -1.49 -1.49 1.49 → -1.50 -1.60 1.50", "Si* 0.00 2.83 0.00 → 0.14 2.96 -0.14", "Si* -1.49 1.49 -1.49 → -1.50 1.50 -1.60", "Si* -2.83 0.00 0.00 → -2.96 -0.14 -0.14", "Si* 1.49 -1.49 -1.49 → 1.29 -1.29 -1.29", "Si* 0.00 0.00 -2.83 → -0.04 0.04 -2.74", "Si* 2.83 0.00 0.00 → 2.74 0.04 0.04", "Si* 0.00 -2.83 0.00 → -0.04 -2.74 0.04"]}, "run_times": ["r²SCAN single point, in the DFT code, 2 runs (65 atoms): 11 to 12 s each on 16 vCPUs (AMD EPYC).", "HSE06 single point, in the DFT code, 2 runs (65 atoms): 60 to 70 s each on 16 vCPUs (AMD EPYC).", "RPA+ single point on r²SCAN's orbitals, in the DFT code, 2 runs (65 atoms): 330 to 365 s each on 32 vCPUs (AMD EPYC).", "RPA+ single point on HSE06's orbitals, in the DFT code, 2 runs (65 atoms): 393 to 465 s each on 32 vCPUs (AMD EPYC).", "CCSD(T) within RPA+ single point on HSE06's orbitals, in the DFT code, 2 runs (65 atoms): 1,896 to 2,042 s each on 32 vCPUs (AMD EPYC)."]}